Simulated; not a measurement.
{"formula": "La2Pd6As", "space_group": "R-3m", "property": "Bader charges", "method": {"name": "r²SCAN, with Bader's analysis of the density", "program": "our DFT code", "known_error": "In our tests on over 100 crystals, our DFT code's and VASP's mean charges of an element differed by 0.01 e in the median, and by about 0.3 e at most, in perchlorates, where our DFT code's match a calculation with all the electrons."}, "notes": ["A Bader charge is not an oxidation state: in a salt it's usually smaller, and in an alloy it also counts how the atoms share the space.", "Our own script averages the atoms' charges, and gives any maximum of the density on a bond between two like atoms of a non-metal or metalloid to those atoms.", "Electrons between the atoms, as in an electride, count as an atom's unless the density has a maximum there."], "caution": "The crystal's structure or ground state is in some doubt; see the notes after the results.", "values": {"mean_charges_e": {"La": 1.59, "Pd": -0.48, "As": -0.28}, "mean_basin_volumes_Å3": {"La": 20.4, "Pd": 18.9, "As": 17.6}}, "structure": {"cell": {"a": 5.786, "c": 17.79}, "sites": [["La", "6c", 0, 0, 0.268], ["Pd", "18h", 0.1622, 0.8378, 0.563], ["As", "3a", 0, 0, 0]], "relaxed_in": "r²SCAN", "starting_structure": "a guess, made by putting other elements into another crystal's structure, and relaxing or resizing it with learned potentials"}, "ground_state": {"method": "r²SCAN", "program": "our DFT code", "energy_above_hull_meV_per_atom": 26, "magnetic_order": "none"}, "notes_on_the_results": {"notes": ["The remaining notes are on the crystal's structure and ground state.", "Learned potentials relaxed some other structures of this formula and put them higher, and DFT didn't calculate them, so one may still be lower."]}, "run_times": {"this_property": ["Our DFT code, r²SCAN single point with Bader charges (9 atoms, 675 k-points): 27 s on 4 vCPUs (AMD EPYC)."]}}